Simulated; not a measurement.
{"material": "P4₁2₁2 Ti₅Si₄(001) on Fm-3m RbH(100)", "family": "metals on semiconductors and insulators", "design": {"substrate": "RbH", "film": "Ti5Si4", "fit": 1}, "method": "One abrupt interface between two stoichiometric slabs in vacuum, at 0 K, with the film strained to the substrate. Indices are on the axes of each space group's standard setting. Each crystal was relaxed beforehand in r²SCAN+rVV10 in VASP. The learned potential PET-MAD ranked its faces and endings, and with D3 chose the arrangement, and but for magnetic metals and some other magnets set the film's thinning and inner displacements and each slab's far face, which DFT holds as they are. r²SCAN+rVV10 in our DFT code (PAW, 480 eV, dipole correction) relaxed up to 6 Å on each side of the interface, and the same atoms of each slab alone, for up to three pairs of endings. The values are those of the pair with the highest work of separation less the cost of its two cuts, which is the potential's less what the bare slabs gain in DFT. Band edges are those of the unstrained bulk crystals in HSE06, plus any spin–orbit shift from r²SCAN in VASP, lined up by the atoms' potentials in each slab's middle, and followed to the interface along any field there.", "check_against_measurements": {"summary": "The barriers were compared with published measurements on 249 pairs, whatever face was measured and with a pair's two barriers related by its measured gap, and were 0.45 eV off for electrons and 0.53 for holes (root mean square), with the largest misses on wide gaps. Their differences between two substrates under one metal beat predicting none, though for electrons only narrowly without the gaps of over 5 eV, but those between two metals on one substrate didn't: they were 0.44 eV off against 0.38, though 70% of those measured at 0.2 eV or more had the right sign. The works were compared with those of 62 pairs, mostly from liquid drops on ceramics or glass and then raised by 28% (the median by which the solid metals' calculated surface energies exceed their liquids' measured surface tensions), and were 0.76 J/m² too high on average, most of all on nitrides, SiC and diamond, and their differences were worse than predicting none (1.04 against 0.54 J/m²). The dipole is unchecked. Where two metals' barriers were calculated to differ by 0.65 eV or more, the measured difference was typically a third of that, so a ranking of metals is the calculation's, and may not hold in real contacts. The 25 electron barriers that were calculated at 0.6 eV or less, with 1.5 eV or more for holes, were 0.5 eV too low on average. About a fifth of the library was added after this comparison: most of its magnets, ordered alloys and semimetals, every crystal of over 24 atoms, and those with Pr, Nd or a noble gas. Eleven electron barriers with those metals, seven of them Cr's, were then 0.77 eV off, or 0.43 without Cr on BN, which was 2.2 eV too low. Three more were stopped unfinished.", "properties": {"electron barrier": {"bar": "missed, with an error in a change of substrate of 0.63 eV, against a bar of 0.40 and 1.31 for predicting no change", "least_change_taken_as_resolved": "0.65 eV"}, "hole barrier": {"bar": "missed, with an error in a change of substrate of 0.80 eV, against a bar of 0.40 and 1.71 for predicting no change", "least_change_taken_as_resolved": "0.8 eV"}}, "failed": {"a barrier's change between two metals on one substrate": "an error of 0.44 eV, against a bar of 0.40 and 0.38 for predicting no change", "work of separation": "an error in a change of 1.04 J/m², against a bar of 0.45 and 0.54 for predicting no change"}}, "known_limit": "Against measurements of liquid metals on crystals with a gap, this method's works of separation did worse than predicting no change. They are those of ideal, clean faces, and can be many times the measured ones, above all on diamond, SiC and nitrides. Our DFT code often warns that a k-mesh, which is shifted off Γ, lacks the crystal's symmetry. For 107 bulk crystals with that warning, the HSE06 gaps were within 0.1 eV of VASP's. Its effect on the slabs is untested.", "warnings": ["Only those faces of Ti₅Si₄ that have small cells were tried, so it may have one of lower energy.", "Nothing tests how far the two crystals would react in time, or whether this interface could be grown. Other faces, endings or oxygen contents can give very different values."], "caution": "Some of these results are doubtful; see the notes after them.", "substrate": {"formula": "RbH", "space_group": "Fm-3m", "lattice_lengths_A": [5.961, 5.961, 5.961], "face": "(100)", "cells_in_the_ending": 1, "outer_planes_before_relaxing": "RbH, RbH at 3.0 Å", "on_the_relaxed_bare_face": "each element's outermost atom lies at a depth of 0.0 Å for Rb and 0.1 Å for H", "hse06_gap_eV": 3.9, "r2scan_rvv10_gap_without_spin_orbit_coupling_eV": 3.24, "spin_orbit_coupling_included": true, "bare_ionisation_energy_eV": 3.97, "bare_electron_affinity_eV": 0.07}, "film": {"formula": "Ti5Si4", "space_group": "P4_12_12", "lattice_lengths_A": [6.679, 6.679, 12.144], "face": "(001)", "cells_in_the_ending": 1, "outer_planes_before_relaxing": "Ti, Ti at 0.4 Å, Si₂ at 0.9 Å, Ti₂ at 1.5 Å", "on_the_relaxed_bare_face": "each element's outermost atom lies at a depth of 0.0 Å for Ti and 0.4 Å for Si", "note": "The lattice lengths are the unstrained crystal's, and the bare levels the strained film's.", "bare_work_function_eV": 3.59}, "fit": "2 cells of Ti₅Si₄(001) on 5 of RbH(100), with [1-10] along [01-3], in 88.8 Å² and 142 atoms; the film is strained by −0.2% and −0.2% in the plane and +0.2% along its normal", "values": {"electron_barrier_eV": 0.9, "hole_barrier_eV": 3.0, "work_of_separation_J_per_m2": 0.91, "shortest_distance_across_A": 1.9, "interface_dipole_eV": 2.62}, "standard_errors": {"work_of_separation_J_per_m2": 0.01, "electron_barrier_eV": 0.15, "hole_barrier_eV": 0.15, "interface_dipole_eV": 0.26, "shortest_distance_across_A": 0.02}, "definitions": {"electron_barrier_eV": "The substrate's conduction edge less the Fermi level.", "hole_barrier_eV": "The Fermi level less the substrate's valence edge.", "work_of_separation_J_per_m2": "The energy to part the interface into two relaxed slabs, with the film still strained.", "shortest_distance_across_A": "The shortest distance between an atom of the substrate and one of the film.", "interface_dipole_eV": "How far joining raises the film's levels against the substrate's, from where a common vacuum level puts them.", "standard_errors": "Rough allowances for tied endings, a field in a slab, charge in r²SCAN's bands or a semimetal's gap on the k-mesh. They aren't statistical, and leave out the method's own error."}, "search": ["the learned potential PET-MAD, with D3's dispersion, relaxed 48 placings of 3 pairs of endings, and has a work of separation of 0.99 J/m² for this one", "RbH ends, before relaxing and in one cell of its face, in RbH, RbH at 3.0 Å", "Ti₅Si₄ ends, before relaxing and in one cell of its face, in Ti, Ti at 0.4 Å, Si₂ at 0.9 Å, Ti₂ at 1.5 Å", "Ti₅Si₄ is chiral, and the search may have laid it in either hand"], "other_endings": ["in the same DFT with Ti₅Si₄ ending in Ti, Si₂ at 0.5 Å, Ti₂ at 1.1 Å, Si₂ at 1.8 Å, which ranks 0.02 J/m² behind: electron barrier 1.19 eV, hole barrier 2.71 eV, dipole +3.15 eV and work of separation 0.90 J/m², with a bare work function of 4.42 eV for Ti₅Si₄ and Ti–H nearest across (its joined cell's furthest atom, of H, moved 2.56 Å; less sure, for a rearranged joined cell and the start of a reaction or of mixing)", "another pair of endings ties with the first, in this ranking or in the potential's alone, so its values could have come first"], "bonding": "shortest distance across 1.90 Å (Ti–H, the film's atom first); contacts within 1.17 times their covalent radii and 0.7 Å of both atoms' shortest: Ti–H 4.5 per nm² at 1.90–1.97 Å, Si–Rb 6.8 per nm² at 3.43–3.76 Å, Ti–Rb 4.5 per nm² at 3.60–3.94 Å", "structure": {"cell_A": [[4.215, 8.43, 0.0], [-8.43, 4.215, 0.0], [0.0, 0.0, 46.08]], "symbols": "Rb H Rb H Rb H Rb H Rb H Rb H Rb H Rb H Rb H Rb H Rb H Rb H Rb H Rb H Rb H Rb H Rb H Rb H Rb H Rb H Rb H Rb H Rb H Rb H Rb H Rb H Rb H Rb H Rb H Rb H Rb H Rb H Rb H Rb H Rb H Ti Si Si Ti Ti Si Si Ti Ti Ti Si Si Ti Ti Si Si Ti Ti Ti Si Si Ti Ti Si Si Ti Ti Ti Si Si Ti Ti Si Si Ti Ti Ti Si Si Ti Ti Si Si Ti Ti Ti Si Si Ti Ti Si Si Ti Ti Ti Si Si Ti Ti Si Si Ti Ti Ti Si Si Ti Ti Si Si Ti Ti", "substrate_atoms": 70, "positions_from_the_learned_potential_A": [[-4.22, 4.21, 6.92], [-2.11, 6.32, 6.99], [-2.1, 6.33, 9.9], [-4.22, 4.22, 9.88], [-4.21, 4.21, 12.88], [-2.11, 6.32, 12.88], [-2.11, 6.32, 15.86], [-4.21, 4.21, 15.86], [-4.21, 4.21, 18.84], [-2.11, 6.32, 18.84], [-2.16, 6.42, 21.72], [-4.28, 4.16, 21.86], [-3.67, 4.15, 24.69], [-2.11, 6.52, 24.45], [-4.22, 8.43, 6.92], [-2.11, 10.53, 6.99], [-2.1, 10.55, 9.9], [-4.22, 8.43, 9.88], [-4.21, 8.43, 12.88], [-2.11, 10.54, 12.88], [-2.11, 10.54, 15.86], [-4.21, 8.43, 15.86], [-4.21, 8.43, 18.84], [-2.11, 10.54, 18.84], [-2.16, 10.49, 21.71], [-4.32, 8.49, 21.76], [-4.15, 7.67, 26.11], [-1.99, 11.2, 26.66], [4.21, 8.43, 6.92], [-6.33, 6.32, 6.99], [-6.31, 6.33, 9.9], [-0.0, 0.0, 9.88], [0.0, 0.0, 12.88], [-6.32, 6.32, 12.88], [-6.32, 6.32, 15.86], [0.0, 0.0, 15.86], [0.0, 0.0, 18.84], [-6.32, 6.32, 18.84], [-6.28, 6.31, 21.75], [-4.14, 12.6, 22.04], [-0.1, 0.14, 25.28], [-5.77, 5.2, 25.93], [-0.0, 4.21, 6.92], [2.1, 6.32, 6.99], [2.12, 6.33, 9.9], [-0.0, 4.22, 9.88], [0.0, 4.21, 12.88], [2.11, 6.32, 12.88], [2.11, 6.32, 15.86], [0.0, 4.21, 15.86], [0.0, 4.21, 18.84], [2.11, 6.32, 18.84], [2.09, 6.37, 21.82], [0.08, 4.22, 21.91], [-0.13, 4.36, 24.76], [1.02, 6.61, 25.84], [-0.0, 8.43, 6.92], [-2.11, 2.1, 6.99], [-2.1, 2.12, 9.9], [-0.0, 8.43, 9.88], [0.0, 8.43, 12.88], [-2.11, 2.11, 12.88], [-2.11, 2.11, 15.86], [0.0, 8.43, 15.86], [0.0, 8.43, 18.84], [-2.11, 2.11, 18.84], [-2.05, 2.08, 21.72], [-0.02, 8.51, 21.9], [-0.32, 8.85, 25.02], [-1.93, 2.06, 24.51], [-4.15, 7.13, 39.07], [1.97, 4.1, 39.16], [-3.96, 12.32, 38.78], [-7.29, 6.12, 38.32], [-5.23, 10.28, 38.25], [-3.29, 8.92, 37.6], [1.26, 7.5, 37.53], [0.07, 5.04, 37.26], [-5.61, 7.88, 36.74], [-2.92, 6.53, 36.3], [-1.58, 9.05, 35.97], [2.19, 6.1, 35.84], [-3.96, 9.62, 35.24], [-6.08, 5.45, 35.19], [-3.24, 11.94, 34.66], [-4.56, 7.34, 34.47], [1.37, 4.38, 34.11], [-2.13, 7.94, 33.72], [2.83, 7.31, 33.32], [-3.08, 10.25, 32.94], [-6.0, 6.45, 32.77], [-6.71, 4.17, 32.26], [-4.55, 8.4, 32.15], [1.94, 5.58, 31.63], [-2.67, 6.85, 31.43], [-1.44, 9.4, 31.1], [-4.16, 10.76, 30.68], [1.53, 7.9, 30.22], [0.26, 5.5, 29.94], [-3.54, 8.34, 29.77], [-5.89, 8.93, 29.23], [-8.0, 4.69, 29.13], [-6.74, 6.71, 28.47], [3.3, 6.92, 28.27], [-2.56, 10.22, 28.27], [0.86, 6.56, 27.69], [2.18, 9.23, 39.07], [-0.14, 10.42, 39.16], [-1.86, 5.99, 38.78], [-0.97, 8.23, 38.32], [-3.13, 3.96, 38.25], [-1.18, 2.59, 37.6], [-5.06, 5.4, 37.53], [-2.03, 11.37, 37.26], [0.71, 9.98, 36.74], [3.41, 8.63, 36.3], [0.52, 2.73, 35.97], [-4.13, 3.99, 35.84], [-1.85, 3.3, 35.24], [0.25, 7.56, 35.19], [-1.14, 5.62, 34.66], [1.76, 9.44, 34.47], [-0.74, 10.7, 34.11], [-0.02, 1.61, 33.72], [-3.49, 5.2, 33.32], [-0.99, 3.93, 32.94], [0.32, 8.55, 32.77], [-0.39, 6.28, 32.26], [-2.45, 2.08, 32.18], [-4.38, 3.49, 31.61], [-0.56, 0.52, 31.46], [0.65, 3.09, 31.1], [-2.07, 4.45, 30.65], [-4.82, 5.82, 30.16], [-6.06, 3.4, 29.94], [-1.47, 1.98, 29.83], [-3.77, 2.62, 29.2], [-1.67, 6.75, 29.07], [-0.34, 8.77, 28.56], [-3.1, 4.82, 28.19], [-0.58, 3.81, 28.38], [-5.63, 4.4, 27.62]], "relaxed_positions_A": [[-4.22, 4.21, 6.92], [-2.11, 6.32, 6.99], [-2.1, 6.33, 9.9], [-4.22, 4.22, 9.88], [-4.21, 4.21, 12.88], [-2.11, 6.32, 12.88], [-2.11, 6.32, 15.86], [-4.21, 4.21, 15.86], [-4.21, 4.21, 18.84], [-2.11, 6.32, 18.84], [-2.14, 6.42, 21.72], [-4.27, 4.18, 21.81], [-3.67, 4.14, 24.67], [-2.13, 6.53, 24.42], [-4.22, 8.43, 6.92], [-2.11, 10.53, 6.99], [-2.1, 10.55, 9.9], [-4.22, 8.43, 9.88], [-4.21, 8.43, 12.88], [-2.11, 10.54, 12.88], [-2.11, 10.54, 15.86], [-4.21, 8.43, 15.86], [-4.21, 8.43, 18.84], [-2.11, 10.54, 18.84], [-2.17, 10.5, 21.74], [-4.32, 8.51, 21.76], [-4.17, 7.61, 26.15], [-1.98, 11.21, 26.69], [4.21, 8.43, 6.92], [-6.33, 6.32, 6.99], [-6.31, 6.33, 9.9], [-0.0, 0.0, 9.88], [0.0, 0.0, 12.88], [-6.32, 6.32, 12.88], [-6.32, 6.32, 15.86], [0.0, 0.0, 15.86], [0.0, 0.0, 18.84], [-6.32, 6.32, 18.84], [-6.29, 6.32, 21.84], [-4.14, 12.61, 21.91], [-0.18, 0.19, 25.4], [-5.79, 5.18, 25.87], [-0.0, 4.21, 6.92], [2.1, 6.32, 6.99], [2.12, 6.33, 9.9], [-0.0, 4.22, 9.88], [0.0, 4.21, 12.88], [2.11, 6.32, 12.88], [2.11, 6.32, 15.86], [0.0, 4.21, 15.86], [0.0, 4.21, 18.84], [2.11, 6.32, 18.84], [2.08, 6.41, 21.91], [0.07, 4.25, 21.91], [-0.2, 4.41, 24.89], [1.11, 6.67, 25.8], [-0.0, 8.43, 6.92], [-2.11, 2.1, 6.99], [-2.1, 2.12, 9.9], [-0.0, 8.43, 9.88], [0.0, 8.43, 12.88], [-2.11, 2.11, 12.88], [-2.11, 2.11, 15.86], [0.0, 8.43, 15.86], [0.0, 8.43, 18.84], [-2.11, 2.11, 18.84], [-2.04, 2.08, 21.72], [-0.02, 8.52, 21.83], [-0.3, 8.86, 25.02], [-1.96, 2.06, 24.46], [-4.15, 7.11, 39.08], [1.97, 4.08, 39.18], [-3.96, 12.3, 38.79], [-7.29, 6.11, 38.33], [-5.23, 10.27, 38.27], [-3.29, 8.9, 37.61], [1.27, 7.49, 37.55], [0.08, 5.03, 37.27], [-5.61, 7.86, 36.75], [-2.91, 6.51, 36.32], [-1.58, 9.03, 35.99], [2.2, 6.08, 35.86], [-3.96, 9.6, 35.25], [-6.07, 5.43, 35.21], [-3.24, 11.92, 34.68], [-4.56, 7.32, 34.48], [1.37, 4.36, 34.12], [-2.13, 7.92, 33.73], [2.83, 7.29, 33.34], [-3.09, 10.24, 32.96], [-6.0, 6.44, 32.78], [-6.7, 4.15, 32.26], [-4.55, 8.37, 32.16], [1.95, 5.57, 31.64], [-2.67, 6.84, 31.43], [-1.44, 9.42, 31.12], [-4.15, 10.75, 30.69], [1.52, 7.9, 30.22], [0.29, 5.51, 29.95], [-3.52, 8.34, 29.78], [-5.88, 8.9, 29.23], [-8.0, 4.66, 29.14], [-6.74, 6.69, 28.44], [3.31, 6.91, 28.29], [-2.57, 10.25, 28.27], [0.89, 6.58, 27.69], [2.18, 9.22, 39.08], [-0.14, 10.4, 39.18], [-1.86, 5.98, 38.79], [-0.96, 8.21, 38.33], [-3.12, 3.94, 38.27], [-1.18, 2.58, 37.61], [-5.06, 5.38, 37.55], [-2.03, 11.35, 37.27], [0.72, 9.97, 36.75], [3.41, 8.62, 36.32], [0.52, 2.71, 35.99], [-4.13, 3.98, 35.86], [-1.85, 3.28, 35.25], [0.25, 7.54, 35.21], [-1.13, 5.6, 34.68], [1.77, 9.43, 34.48], [-0.74, 10.68, 34.12], [-0.02, 1.6, 33.73], [-3.49, 5.18, 33.34], [-0.99, 3.92, 32.95], [0.32, 8.54, 32.78], [-0.38, 6.26, 32.27], [-2.45, 2.06, 32.19], [-4.37, 3.48, 31.62], [-0.56, 0.51, 31.48], [0.66, 3.09, 31.1], [-2.06, 4.43, 30.66], [-4.82, 5.82, 30.16], [-6.03, 3.42, 29.95], [-1.46, 1.97, 29.85], [-3.77, 2.57, 29.2], [-1.68, 6.71, 29.06], [-0.36, 8.76, 28.55], [-3.08, 4.78, 28.16], [-0.58, 3.81, 28.42], [-5.61, 4.41, 27.62]], "largest_force_eV_per_A": 0.064}, "notes_on_the_results": {"warnings": ["The joined cell has rearranged, moving an atom of H in RbH by 2.0 Å, and another search could end elsewhere.", "The crystals have begun to react or mix, and the values include that. These atoms have lost at least half of their shortest bonds to their own crystal, and are bonded to the other: 1 Rb of RbH (from H to Si)."]}, "run_times": ["structure search with the learned potential PET-MAD and D3 (142 atoms): 283 s on 16 vCPUs (AMD EPYC).", "r²SCAN+rVV10 potentials and edges of a bulk crystal in our DFT code (2 atoms): 5 s on 16 vCPUs (AMD EPYC).", "HSE06 band edges of a bulk crystal in our DFT code (2 atoms): 5 s on 16 vCPUs (AMD EPYC).", "r²SCAN+rVV10 relaxation of a slab in our DFT code, 5 runs (70 to 142 atoms): 22 to 250 s each on 16 vCPUs (AMD EPYC).", "r²SCAN+rVV10 single point of a slab in our DFT code, 5 runs (70 to 142 atoms): 59 to 271 s each on 16 vCPUs (AMD EPYC)."]}